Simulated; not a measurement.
{"film": "amorphous In–Ga–Zn oxide (In:Ga:Zn = 3:2:1)", "defect": "an oxygen vacancy", "series": "Oxygen vacancies in amorphous In–Ga–Zn oxide (In:Ga:Zn = 3:2:1), from site to site", "method": "Plane-wave PAW DFT in our DFT code, at the one k-point (¼, ¼, ¼) and at the film's own fixed lattice. r²SCAN found the structures, with the middle of a smooth cutoff at 330 eV in the searches and then at 540 eV. HSE06, DD-PBE0 and HISS are single points at those structures, at 510 eV. DD-PBE0 has 1/ε∞ = 0.267 of exact exchange, by the film's calculated ε∞, and HISS is a double range-separated hybrid. An even number of electrons was relaxed without spin, and then tested for a lower magnetic state in r²SCAN, but in the hybrids only at saddles with a narrow gap. \"HSE06, relaxed\" is no single point, but has each structure converged again in HSE06. At each charge DFT relaxed starting structures about the site, and for a full shell that stayed there a learned potential proposed more. The lowest form at the site was taken, which needn't be the lowest in the cell. Where hops were searched, it then settled, step by step, into any lower minimum that it reaches with its electrons kept, either over less than 0.2 eV or, if that minimum is no hop away, by a way no higher than its lowest hop. Values are for the settled form unless they say otherwise. A vacancy lies at that O site of the perfect film which is left over when all O are matched to those by the least movement, so it can move while trapped electrons stay on some of the same metals. An ionised one often settles at another site, and its main level then includes that move. Annealing, which wasn't done, would let an ionised one find lower sites and the glass close up further about it, and so raise its levels. A hop moves an O or H by over 1.5 Å to another site, or changes what an H is bonded to. It keeps any trapped electrons at every minimum and saddle on its way, and in r²SCAN has a barrier back of at least 0.15 eV. Its barrier is r²SCAN's highest saddle over the start, with no zero-point energy or correction for images. Where it has several, those within 0.1 eV of that one were tested too, and some lower ones, as where its prefactor is large. Its rate adds the waiting time over any of them that lengthens the wait by a quarter or more in some method. An untested one may still be the slowest. A rate is along that one way, and counts no time in any minimum but the start. A hop's end may fall further. A single hop may be undone, so these aren't the activation energies of diffusion. Climbing-image nudged elastic bands (NEBs) ran towards the likeliest neighbouring minima. A saddle was sought at each hump, and any that converged was relaxed down both sides, until saddles, or NEBs with no hump, joined the two ends, or a few rounds had run. The lowest hops found are given, with each sort of end in turn. Rates are from harmonic transition-state theory with quantum modes and no thermal expansion, times Skodje and Truhlar's tunnelling factor for a parabolic barrier. A prefactor is one saddle's rate divided by exp(−barrier/kT), so it includes the zero-point energy, which the barrier leaves out. Every method's rate has r²SCAN's prefactor, in which any other mode within 15 cm⁻¹ of zero counts as 15. The modes are the whole cell's, at the lower cutoff. Structures and charges are r²SCAN's. In, Ga and Zn count as bonded to O within 2.65, 2.35 and 2.5 Å, and to H within 2.45, 2.2 and 2.25. A bond to O is broken or made if it passes that by 0.15 Å on both sides. Coordinates are in Å from the O, the vacant site, the H or the middle of two H.", "film's_making": "The film is modelled by 8 cubic, periodic and stoichiometric cells of 174 atoms, with no surface and no hydrogen of their own. A learned potential cooled each from a melt, at 10 K/ps from 1,900 to 700 K, at no pressure. r²SCAN relaxed the cells to zero pressure, though a cube keeps a shear stress of about 1 GPa, and aged them: it put a vacancy (neutral, and +2) or a proton at each O, or a hydride beside each metal atom, relaxed, undid that and relaxed again, and kept any form that was over 0.04 eV lower with no O–O or metal–metal bond. A wider search can still find lower ones. A sputtered or ALD film isn't made so, and its structure may differ.", "known_errors": "At 34 sites r²SCAN's search was repeated with twice the effort and another seed. Of their 50 lowest barriers, 37 stayed within 0.05 eV. The rest moved by a median of 24%, and three several-fold, mostly as the defect began in another form. At the full cutoff and with opposite finite differences, 12 hops' r²SCAN prefactors moved by 0.08 of a decade (root mean square; 20%), but the harmonic approximation itself wasn't tested. Converged again in cells eight times as large, in r²SCAN at the lower cutoff, 61 barriers moved by 0.10 eV (root mean square; 12% of their mean), and most where the defect rearranges the film widely. Nine more had saddles whose filled level lay over r²SCAN's conduction edge or within 0.3 eV of it, and at least four of those ionised. Even with their electrons kept at the defect, the nine fell by 25% on average (17% in HSE06 at those structures), and two by over 75%. At the same structures, 31 r²SCAN barriers differed in VASP by 0.05 eV (root mean square; 6%). Against the RPA at the same structures, 36 barriers of defects with H were on average 12% lower in r²SCAN, and 7 to 8% in HSE06 and DD-PBE0, while HISS's scattered by 12%. For 24 of bare vacancies, the root mean square difference was 5% in HSE06 and DD-PBE0, 10% in r²SCAN and 14% in HISS. ", "lab_check": "We found no measured barrier or rate that is known to be this defect's, so these values are unchecked. Models of films' anneals and transistors' drift that were built on like calculations have missed their tests against measurements.", "cell": {"atoms": "In36 Ga24 Zn12 O102", "side_Å": 12.99, "film's_density_g/cm³": 6.15}, "site": "cell 3, site 141 (In2GaZn), an O that was chosen at random, apart from its cell's others", "charges": [{"charge": "+2", "start": {"vacant_O_site_in_the_perfect_film,_which_isn't_the_chosen_one": {"its_metals_(and_how_many_O_each_has)": "In at 2.14 Å (5 O), In at 2.16 Å (5 O), In at 2.20 Å (6 O), In at 2.23 Å (6 O)", "Bader_charge_e": -1.29, "electron's_potential_energy_over_the_mean_at_O_eV": 0.09}}, "search": "27 relaxations at neighbouring places, 82 NEBs and 85 saddles, after pooling with another search in this cell", "hops": [{"hop": "the vacancy moves", "saddles_on_the_way": 1, "film's_change": {"furthest_move": "O by 1.84 Å", "move_over_0.5_Å": "2 O, 1 Ga and 1 In", "bonds_broken": "2 In–O and 2 Ga–O", "bonds_made": "2 In–O, 1 Ga–O and 1 Zn–O"}, "saddle": {"its_unstable_mode_moves_most": "O", "moving_O's_metals": "Ga at 1.79 Å (4 O), In at 2.04 Å (5 O)", "atoms_within_3.5_Å_of_the_moving_O_xyz": "O 0.00 0.00 0.00; Ga 1.12 1.17 -0.77; In -1.23 -1.52 0.56; Ga -1.20 1.17 2.12; O 2.39 -0.71 1.22; O 0.05 2.65 -0.82; O -1.94 -1.51 -1.46; O 0.38 2.10 1.99; O -2.54 -0.13 1.50; O 2.42 0.42 -1.83; O -0.16 -2.26 2.16; In -0.45 -1.45 -2.85; In 2.25 1.10 2.22; O 2.60 2.23 0.27; In 3.21 -1.13 -0.62", "imaginary_wavenumber_cm⁻¹": 159}, "end": {"metals_about_the_emptied_site": "InGa2"}, "end_over_the_start_eV": {"r²SCAN": -1.02, "HSE06": -0.92, "DD-PBE0": -0.9, "HISS": -0.82, "HSE06, relaxed": -0.9}, "barrier_eV": {"r²SCAN": 0.41, "HSE06": 0.5, "DD-PBE0": 0.5, "HISS": 0.56, "HSE06, relaxed": 0.52}, "barrier's_range_across_methods": {"eV": 0.15, "percent_of_their_mean": 31}, "zero-point_change_eV": -0.03, "rates": {"100 °C": {"prefactor_THz": 23.0, "log10_of_the_rate_per_second": {"r²SCAN": 7.8, "HSE06": 6.7, "DD-PBE0": 6.6, "HISS": 5.7, "HSE06, relaxed": 6.3}, "range_in_decades": 2.1}, "250 °C": {"prefactor_THz": 21.0, "log10_of_the_rate_per_second": {"r²SCAN": 9.4, "HSE06": 8.6, "DD-PBE0": 8.5, "HISS": 7.9, "HSE06, relaxed": 8.3}, "range_in_decades": 1.5}, "400 °C": {"prefactor_THz": 21.0, "log10_of_the_rate_per_second": {"r²SCAN": 10.2, "HSE06": 9.6, "DD-PBE0": 9.5, "HISS": 9.1, "HSE06, relaxed": 9.4}, "range_in_decades": 1.1}}}, {"hop": "the vacancy moves", "saddles_on_the_way": 2, "film's_change": {"furthest_move": "O by 2.42 Å", "move_over_0.5_Å": "8 O, 2 Ga, 1 Zn and 1 In", "bonds_broken": "4 In–O and 4 Ga–O", "bonds_made": "2 In–O, 2 Ga–O and 2 Zn–O"}, "saddle": {"its_unstable_mode_moves_most": "O", "moving_O's_metals": "In at 2.05 Å (5 O), In at 2.12 Å (5 O), In at 2.13 Å (5 O)", "atoms_within_3.5_Å_of_the_moving_O_xyz": "O 0.00 0.00 0.00; In -1.66 0.54 -1.09; In 1.77 0.71 0.93; In 0.18 -2.12 -0.05; O 2.20 -1.40 0.44; O -1.78 -1.79 -0.96; O 1.21 2.57 -0.07; O -0.93 2.33 -1.89; O -3.09 0.62 0.34; In -2.30 0.49 2.30; In 1.10 2.24 -2.18; O -1.21 2.31 2.18; O 1.35 1.30 2.88; Ga 0.01 3.26 1.14; O -0.60 -3.02 1.65", "imaginary_wavenumber_cm⁻¹": 79}, "end": {"metals_about_the_emptied_site": "In4"}, "end_over_the_start_eV": {"r²SCAN": 0.58, "HSE06": 0.62, "DD-PBE0": 0.63, "HISS": 0.74, "HSE06, relaxed": 0.65}, "barrier_eV": {"r²SCAN": 0.74, "HSE06": 0.73, "DD-PBE0": 0.73, "HISS": 0.79, "HSE06, relaxed": 0.74}, "barrier's_range_across_methods": {"eV": 0.06, "percent_of_their_mean": 9}, "zero-point_change_eV": -0.01, "other_saddles_that_slow_it": [{"over_r²SCAN's_highest_eV": {"r²SCAN": -0.08, "HSE06": -0.01, "DD-PBE0": -0.01, "HISS": 0.07}, "imaginary_wavenumber_cm⁻¹": 64, "zero-point_change_eV": -0.03, "prefactor_THz": {"100 °C": 3.5, "250 °C": 3.0, "400 °C": 2.9}}], "rates": {"100 °C": {"prefactor_THz": 2.0, "log10_of_the_rate_per_second": {"r²SCAN": 2.3, "HSE06": 2.3, "DD-PBE0": 2.2, "HISS": 0.8, "HSE06, relaxed": 2.2}, "range_in_decades": 1.5}, "250 °C": {"prefactor_THz": 1.9, "log10_of_the_rate_per_second": {"r²SCAN": 5.1, "HSE06": 5.1, "DD-PBE0": 5.0, "HISS": 4.0, "HSE06, relaxed": 5.0}, "range_in_decades": 1.1}, "400 °C": {"prefactor_THz": 1.9, "log10_of_the_rate_per_second": {"r²SCAN": 6.7, "HSE06": 6.6, "DD-PBE0": 6.6, "HISS": 5.8, "HSE06, relaxed": 6.6}, "range_in_decades": 0.9}}, "notes": ["Its rates count the other saddle given too, while the barrier and the prefactor beside them are those of r²SCAN's highest alone. A height over it is from single points at both saddles, as the search left them, with spin tested only at a narrow gap. Relaxed HSE06 takes HSE06's."]}, {"hop": "the vacancy moves", "saddles_on_the_way": 2, "film's_change": {"furthest_move": "O by 1.65 Å", "move_over_0.5_Å": "8 O, 2 Zn, 1 Ga and 1 In", "bonds_broken": "3 In–O, 2 Ga–O and 3 Zn–O", "bonds_made": "3 In–O, 2 Ga–O and 4 Zn–O"}, "saddle": {"its_unstable_mode_moves_most": "O", "moving_O's_metals": "In at 2.07 Å (5 O), In at 2.11 Å (5 O)", "atoms_within_3.5_Å_of_the_moving_O_xyz": "O 0.00 0.00 0.00; In 1.05 0.19 -1.77; In 0.39 -0.08 2.07; O -1.43 -1.21 2.02; In -1.24 -2.51 0.21; O -1.02 0.32 -2.62; In -1.25 2.50 0.67; O -0.56 1.76 2.43; O 2.36 0.74 2.04; O 2.93 0.96 -1.02; O -2.11 2.43 -1.20", "imaginary_wavenumber_cm⁻¹": 148}, "end": {"metals_about_the_emptied_site": "In3"}, "end_over_the_start_eV": {"r²SCAN": 0.28, "HSE06": 0.32, "DD-PBE0": 0.32, "HISS": 0.35, "HSE06, relaxed": 0.32}, "barrier_eV": {"r²SCAN": 0.78, "HSE06": 0.87, "DD-PBE0": 0.88, "HISS": 0.97, "HSE06, relaxed": 0.82}, "barrier's_range_across_methods": {"eV": 0.19, "percent_of_their_mean": 22}, "zero-point_change_eV": -0.01, "rates": {"100 °C": {"prefactor_THz": 5.3, "log10_of_the_rate_per_second": {"r²SCAN": 2.2, "HSE06": 0.9, "DD-PBE0": 0.9, "HISS": -0.4, "HSE06, relaxed": 1.6}, "range_in_decades": 2.5}, "250 °C": {"prefactor_THz": 5.4, "log10_of_the_rate_per_second": {"r²SCAN": 5.2, "HSE06": 4.3, "DD-PBE0": 4.3, "HISS": 3.4, "HSE06, relaxed": 4.8}, "range_in_decades": 1.8}, "400 °C": {"prefactor_THz": 5.5, "log10_of_the_rate_per_second": {"r²SCAN": 6.9, "HSE06": 6.2, "DD-PBE0": 6.2, "HISS": 5.5, "HSE06, relaxed": 6.6}, "range_in_decades": 1.4}}}]}, {"charge": "0", "start": {"vacant_O_site_in_the_perfect_film": {"its_metals_(and_how_many_O_each_has)": "Ga at 1.89 Å (4 O), Zn at 1.94 Å (4 O), In at 2.18 Å (6 O), In at 2.49 Å (6 O)", "Bader_charge_e": -1.31, "electron's_potential_energy_over_the_mean_at_O_eV": -0.19}, "trapped_electrons": {"of_the_highest_filled_level": "Ga with 3 O has 18% (and gains 0.62 e), Zn with 3 O has 17% (and gains 0.44 e)", "closest_of_those_metals": "Ga–Zn at 2.71 Å, against 3.41 in the perfect film"}}, "search": "15 relaxations at neighbouring places, 11 NEBs and 13 saddles", "ionising": "It can give electrons to the conduction band. In r²SCAN the lowest such way found has its top 0.34 eV over the start. That is only an upper bound, and has no rate, since the band lies well over its true edge at this k-point. That way is lower than any hop that was found at this charge, so in r²SCAN it would probably ionise first.", "hops": [{"hop": "the vacancy moves", "saddles_on_the_way": 1, "film's_change": {"furthest_move": "O by 2.96 Å", "move_over_0.5_Å": "1 O", "bonds_broken": "1 In–O and 1 Ga–O", "bonds_made": "2 In–O, 1 Ga–O and 1 Zn–O"}, "saddle": {"its_unstable_mode_moves_most": "O", "moving_O's_metals": "In at 2.04 Å (5 O), Ga at 2.15 Å (4 O), In at 2.28 Å (5 O)", "atoms_within_3.5_Å_of_the_moving_O_xyz": "O 0.00 0.00 0.00; In -1.19 0.88 1.40; Ga 0.21 -0.44 -2.09; In -0.58 -2.20 0.18; O 1.72 -1.24 -1.45; Ga 0.95 2.33 -0.58; O 0.44 1.41 -2.16; O -0.78 2.67 0.13; O -1.61 -1.36 1.86; Zn -2.91 -0.57 -1.15; Ga 3.19 -0.84 -0.46; O 1.11 -2.89 1.25; O 1.22 -0.22 3.20; O 3.07 -0.74 1.41; O 1.96 2.75 0.88", "imaginary_wavenumber_cm⁻¹": 224}, "end": {"trapped_electrons": {"of_the_highest_filled_level": "In with 5 O has 21% (and gains 0.61 e), In with 5 O has 15% (and gains 0.44 e)", "closest_of_those_metals": "In–In at 2.96 Å, against 3.48 in the perfect film"}, "metals_about_the_emptied_site": "In2Ga"}, "end_over_the_start_eV": {"r²SCAN": -0.54, "HSE06": -0.5, "DD-PBE0": -0.5, "HISS": -0.5, "HSE06, relaxed": -0.5}, "barrier_eV": {"r²SCAN": 2.17, "HSE06": 2.25, "DD-PBE0": 2.33, "HISS": 2.52, "HSE06, relaxed": 2.23}, "barrier's_range_across_methods": {"eV": 0.36, "percent_of_their_mean": 16}, "zero-point_change_eV": -0.03, "rates": {"100 °C": {"prefactor_THz": 580.0, "log10_of_the_rate_per_second": {"DD-PBE0": -16.7, "HISS": -19.3}, "range_in_decades": 2.6}, "250 °C": {"prefactor_THz": 630.0, "log10_of_the_rate_per_second": {"DD-PBE0": -7.7, "HISS": -9.5}, "range_in_decades": 1.9}, "400 °C": {"prefactor_THz": 650.0, "log10_of_the_rate_per_second": {"DD-PBE0": -2.6, "HISS": -4.1}, "range_in_decades": 1.5}}, "notes": ["At the saddle, in r²SCAN, HSE06 and relaxed HSE06, the highest filled level lies over the conduction edge or within 0.3 eV of it, so in a larger cell the band may take its electrons."]}]}], "note_on_the_runs": "A run of rough relaxations has up to four, with the time of all and the steps of the longest.", "run_times": ["rough r²SCAN relaxations of a search, in our DFT code, 14 runs (173 atoms): 199 to 485 s each on 8 vCPUs (AMD EPYC).", "rough r²SCAN bands, with their saddles and descents, in our DFT code, 93 runs (173 atoms): 94 to 2,411 s each on 8 vCPUs (AMD EPYC, AMD EPYC 9755, Intel Xeon).", "a rough r²SCAN saddle and its descents, in our DFT code (173 atoms): 652 s on 4 vCPUs (AMD EPYC 9755).", "r²SCAN saddle search and single point, in our DFT code, 5 runs (173 atoms): 215 to 396 s each on 8 vCPUs (AMD EPYC, Intel Xeon).", "single points in HSE06, DD-PBE0, HISS, with the search for lower states, in our DFT code, 3 runs (173 atoms): 39 to 43 s each on one H100.", "HSE06 saddle search and single point, in our DFT code, 2 runs (173 atoms): 33 to 48 s each on one H100.", "r²SCAN relaxation and single point, in our DFT code, 4 runs (173 atoms): 307 to 438 s each on 8 vCPUs (AMD EPYC, Intel Xeon).", "single points in HSE06, DD-PBE0, HISS, with the search for lower states, in our DFT code, 5 runs (173 atoms): 645 to 2,671 s each on 16 vCPUs (AMD EPYC, Intel Xeon).", "HSE06 relaxation and single point, in our DFT code, 3 runs (173 atoms): 499 to 965 s each on 16 vCPUs (AMD EPYC, Intel Xeon).", "the whole cell's rough r²SCAN force constants, by finite differences, in our DFT code, 7 runs (173 atoms): 182 to 257 s each on one H100.", "HSE06 relaxation and single point, in our DFT code (173 atoms): 43 s on one H100.", "HSE06 saddle search and single point, in our DFT code, 2 runs (173 atoms): 859 to 2,270 s each on 16 vCPUs (AMD EPYC).", "single points in r²SCAN, HSE06, DD-PBE0, HISS, with the search for lower states, in our DFT code, 2 runs (173 atoms): 44 to 51 s each on one H100."]}